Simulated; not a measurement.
{"title": "Ordered monolayers of R–SH (R = dodecyl) on bare Re(0001)", "method": "Plane-wave PAW DFT in VASP 6.6.1, at 0 K with no vibrations. rev-vdW-DF2 relaxed the structures, and r²SCAN+rVV10, optB88-vdW and BEEF-vdW are single points on those. The three vdW-DFs use VASP's recommended PAW datasets at 500 eV, and r²SCAN+rVV10 harder ones at 600 eV. The single points have real-space projectors, a dipole correction and on a metal a finer mesh of k-points than the relaxations. Smearing is Gaussian, of 0.15 eV on a metal and otherwise 0.03, and energies are extrapolated to none. At each density, rigid molecules with extended chains were packed from random starts, the learned potential PET-MAD-S with D3 relaxed and varied the best of those, and DFT relaxed the lowest few. The free molecule is the lowest of up to four conformers, with its chain extended.", "known_errors": "This kind of calculation missed our marks against measured monolayers, each of which was compared at its measured density, or else at the one with the lowest energy per molecule. For 33 layers the change of work function was off by 0.5 to 0.6 eV (69 to 87%, by the functional), mostly too negative, which is about as poor as guessing one value. Only 8 of those were measured from a clean face, and there rev-vdW-DF2 was off by 0.4 eV (56%). The tilts of 22 were off by 23° (109%), mostly too large. The thicknesses of 13 were off by 18%, and the densities of 18 by 19%, both mostly too small. The energies are unchecked. A second, harder search of 55 random layers found a packing over 0.1 eV lower for 3 of them, by up to 0.3 eV (16%). It moved their changes of work function, which depend strongly on the packing, by about 0.14 eV (12%) on average, and by up to 1.6 eV. Finer k-points moved 16 layers' energies by at most 0.02 eV (0.3% on average). The layer is a perfect crystal with at most three molecules in its cell, on a flat face. So small a cell can space the heads unevenly, which overstates a layer's crowding. A real layer has disordered chains, domains and pinholes, and may rebuild the face, as thiolates do on Cu, Ag and Au by binding adatoms. The search started from the stated form of the head, with acidic protons free to move, so another form may be lower. No barrier to forming the layer, or to its falling apart, was calculated. The energies leave out the entropy that a gas loses on binding, and any solvent, so they don't by themselves say which density forms. ", "face": {"name": "bare Re(0001)", "made": "The slab was cut from the bulk crystal, with 4 atomic layers. The lowest 2 are held at the bulk's places. It keeps the lattice constants of r²SCAN+rVV10, and was relaxed again in each layer's own cell."}, "molecule": {"formula": "C₁₂H₂₆S", "smiles": "SCCCCCCCCCCCC", "R": "dodecyl"}, "equation": "R–SH → RS* + ½ H₂", "notation": "* marks what is on the face, and a negative energy is downhill from the clean face and the gas. A tilt is from the face's normal, and the thickness runs from the clean face's highest atom to each molecule's highest, both other than H, and is averaged over the cell's molecules. The change of work function is that of the vacuum level over the face, against that under the slab.", "layers": [{"molecules_per_nm²": 5.08, "area_per_molecule_Å²": 19.7, "molecules_in_the_cell": 1, "k_points": "10×10", "energy_of_the_equation_per_molecule_eV": {"rev-vdW-DF2": -2.83, "r²SCAN+rVV10": -2.95, "optB88-vdW": -3.13, "BEEF-vdW": -2.23}, "energy_per_area_in_rev-vdW-DF2_eV_per_nm²": -14.4, "change_of_work_function_eV": {"rev-vdW-DF2": -1.79, "r²SCAN+rVV10": -1.85, "optB88-vdW": -1.73, "BEEF-vdW": -1.65}, "work_function_of_the_clean_slab_eV": {"rev-vdW-DF2": 5.29, "r²SCAN+rVV10": 5.17, "optB88-vdW": 5.25, "BEEF-vdW": 5.23}, "tilt_of_each_tail_degrees": [26], "thickness_Å": 15.7, "gauche_bonds_within_the_cell's_tails": 0, "each_molecule's_bonds_to_the_face_Å": ["S–Re 2.41, S–Re 2.41, S–Re 2.89"], "packings_relaxed_with_the_potential": 51, "DFT's_other_packings_above_it_eV_per_molecule": [0.03, 0.09]}, {"molecules_per_nm²": 4.36, "area_per_molecule_Å²": 22.9, "molecules_in_the_cell": 2, "k_points": "4×9", "energy_of_the_equation_per_molecule_eV": {"rev-vdW-DF2": -3.04, "r²SCAN+rVV10": -3.21, "optB88-vdW": -3.32, "BEEF-vdW": -2.42}, "energy_per_area_in_rev-vdW-DF2_eV_per_nm²": -13.2, "change_of_work_function_eV": {"rev-vdW-DF2": -1.66, "r²SCAN+rVV10": -1.71, "optB88-vdW": -1.61, "BEEF-vdW": -1.52}, "work_function_of_the_clean_slab_eV": {"rev-vdW-DF2": 5.29, "r²SCAN+rVV10": 5.17, "optB88-vdW": 5.26, "BEEF-vdW": 5.24}, "tilt_of_each_tail_degrees": [40, 39], "thickness_Å": 13.8, "gauche_bonds_within_the_cell's_tails": 0, "each_molecule's_bonds_to_the_face_Å": ["S–Re 2.40, S–Re 2.42, S–Re 2.84", "S–Re 2.43, S–Re 2.43"], "packings_relaxed_with_the_potential": 80, "DFT's_other_packings_above_it_eV_per_molecule": [0.02, 0.02]}, {"molecules_per_nm²": 3.81, "area_per_molecule_Å²": 26.2, "molecules_in_the_cell": 1, "k_points": "9×9", "energy_of_the_equation_per_molecule_eV": {"rev-vdW-DF2": -3.1, "r²SCAN+rVV10": -3.3, "optB88-vdW": -3.38, "BEEF-vdW": -2.48}, "energy_per_area_in_rev-vdW-DF2_eV_per_nm²": -11.8, "change_of_work_function_eV": {"rev-vdW-DF2": -1.74, "r²SCAN+rVV10": -1.8, "optB88-vdW": -1.67, "BEEF-vdW": -1.6}, "work_function_of_the_clean_slab_eV": {"rev-vdW-DF2": 5.28, "r²SCAN+rVV10": 5.19, "optB88-vdW": 5.26, "BEEF-vdW": 5.24}, "tilt_of_each_tail_degrees": [48], "thickness_Å": 12.2, "gauche_bonds_within_the_cell's_tails": 0, "each_molecule's_bonds_to_the_face_Å": ["S–Re 2.40, S–Re 2.40, S–Re 2.97"], "packings_relaxed_with_the_potential": 60, "DFT's_other_packings_above_it_eV_per_molecule": [0.13, 0.16]}], "between_the_densities": {"molecules_per_nm²_with_the_lowest_energy_per_molecule": {"rev-vdW-DF2": 3.81, "r²SCAN+rVV10": 3.81, "optB88-vdW": 3.81, "BEEF-vdW": 3.81}, "one_density_is_within_0.05_eV_of_the_lowest_in_every_method": true, "energy_of_each_added_molecule_eV": {"from 3.81 to 4.36 per nm²": {"rev-vdW-DF2": -2.6, "r²SCAN+rVV10": -2.6, "optB88-vdW": -2.9, "BEEF-vdW": -2.0}, "from 4.36 to 5.08 per nm²": {"rev-vdW-DF2": -1.6, "r²SCAN+rVV10": -1.4, "optB88-vdW": -2.0, "BEEF-vdW": -1.1}}, "note": "An added molecule's energy is a small difference between two layers, which magnifies their errors several times."}, "structure_of_one_layer": {"molecules_per_nm²": 5.08, "cell_Å": [[-0.0, 4.766, 0.0], [-4.127, -2.383, 0.0], [0.0, 0.0, 42.0]], "atoms_Å": ["Re 0.00 1.59 1.00 held", "Re -2.75 -1.59 3.23 held", "Re -0.01 1.58 5.57", "Re -2.72 3.19 7.69", "Re -2.75 1.59 1.00 held", "Re -1.38 0.79 3.23 held", "Re -2.76 1.60 5.52", "Re -1.43 0.81 7.69", "Re -1.38 -0.79 1.00 held", "Re 0.00 3.18 3.23 held", "Re -1.38 3.98 5.53", "Re -4.13 0.80 7.61", "S -4.13 -1.28 9.62", "C -4.10 0.16 10.80", "C -5.26 -0.00 11.78", "C -5.12 0.86 13.03", "C -6.30 0.68 13.99", "C -6.16 1.45 15.30", "C -7.33 1.23 16.26", "C -7.17 1.97 17.58", "C -8.31 1.71 18.57", "C -8.12 2.42 19.91", "C -9.23 2.13 20.92", "C -9.00 2.82 22.27", "C -10.08 2.49 23.30", "H -4.13 1.14 10.29", "H -3.12 0.07 11.30", "H -5.33 -1.06 12.08", "H -6.21 0.22 11.25", "H -4.18 0.60 13.56", "H -5.02 1.93 12.75", "H -7.24 0.99 13.47", "H -6.43 -0.39 14.21", "H -5.22 1.16 15.80", "H -6.06 2.53 15.09", "H -7.44 0.15 16.45", "H -8.27 1.54 15.77", "H -7.08 3.05 17.40", "H -6.21 1.67 18.06", "H -9.27 2.03 18.11", "H -8.41 0.62 18.74", "H -8.05 3.51 19.74", "H -7.14 2.12 20.34", "H -9.31 1.04 21.08", "H -10.20 2.45 20.50", "H -8.96 3.92 22.11", "H -8.01 2.54 22.66", "H -10.09 1.41 23.52", "H -11.08 2.77 22.94", "H -9.90 3.03 24.25"]}, "run_times": ["rev-vdW-DF2 relaxation of a molecule in VASP, with the learned potential PET-MAD-S choosing the steps, 2 runs (39 atoms): 254 to 431 s each on 32 vCPUs (AMD EPYC).", "single points of a molecule in VASP, in rev-vdW-DF2, optB88-vdW, BEEF-vdW (39 atoms): 370 s on 32 vCPUs (AMD EPYC).", "single points of a molecule in VASP, in r²SCAN+rVV10 (39 atoms): 375 s on 32 vCPUs (AMD EPYC).", "rev-vdW-DF2 relaxation of a molecule in VASP, with the learned potential PET-MAD-S choosing the steps (2 atoms): 160 s on 8 vCPUs (AMD EPYC).", "single points of a molecule in VASP, in rev-vdW-DF2, optB88-vdW, BEEF-vdW (2 atoms): 206 s on 8 vCPUs (AMD EPYC).", "single points of a molecule in VASP, in r²SCAN+rVV10 (2 atoms): 183 s on 8 vCPUs (AMD EPYC).", "search over packings with the learned potential PET-MAD-S and D3, 2 runs (50 to 54 atoms): 250 to 320 s each on 16 vCPUs (AMD EPYC).", "rev-vdW-DF2 relaxation in VASP, with the learned potential PET-MAD-S choosing the steps, 10 runs (12 to 50 atoms): 544 to 8,065 s each on 16 vCPUs (AMD EPYC, Intel Xeon).", "single points in VASP, in rev-vdW-DF2, optB88-vdW, BEEF-vdW, 5 runs (12 to 50 atoms): 2,708 to 4,243 s each on 16 vCPUs (AMD EPYC, Intel Xeon).", "single points in VASP, in r²SCAN+rVV10, 6 runs (12 to 104 atoms): 1,740 to 8,387 s each on 32 vCPUs (AMD EPYC, Intel Xeon).", "single points in VASP, in rev-vdW-DF2, with spin (50 atoms): 1,046 s on 16 vCPUs (AMD EPYC).", "search over packings with the learned potential PET-MAD-S and D3 (104 atoms): 536 s on 32 vCPUs (AMD EPYC).", "rev-vdW-DF2 relaxation in VASP, with the learned potential PET-MAD-S choosing the steps, 6 runs (54 to 104 atoms): 973 to 10,314 s each on 32 vCPUs (AMD EPYC, Intel Xeon).", "single points in VASP, in rev-vdW-DF2, optB88-vdW, BEEF-vdW, 3 runs (54 to 104 atoms): 2,026 to 5,767 s each on 32 vCPUs (AMD EPYC, Intel Xeon).", "single points in VASP, in rev-vdW-DF2, with spin, 2 runs (54 to 104 atoms): 962 to 2,201 s each on 32 vCPUs (AMD EPYC)."]}